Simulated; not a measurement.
{"material": "P6₃mc AlN(11-20) on Pnma LaCrO₃(110)", "family": "junctions of semiconductors and insulators", "design": {"substrate": "LaCrO3", "film": "AlN", "fit": 1}, "method": "One abrupt interface between two stoichiometric slabs in vacuum, at 0 K, with the film strained to the substrate. Indices are on the axes of each space group's standard setting. Each crystal was relaxed beforehand in r²SCAN+rVV10 in VASP. The learned potential PET-MAD ranked its faces and endings, and with D3 chose the arrangement, and but for magnetic metals and some other magnets set the film's thinning and inner displacements and each slab's far face, which DFT holds as they are. r²SCAN+rVV10 in our DFT code (PAW, 480 eV, dipole correction) relaxed up to 6 Å on each side of the interface, and the same atoms of each slab alone, for up to three pairs of endings. The values are those of the pair with the highest work of separation less the cost of its two cuts, which is the potential's less what the bare slabs gain in DFT. Band edges are those of the unstrained bulk crystals in HSE06, plus any spin–orbit shift from r²SCAN in VASP, lined up by the atoms' potentials in each slab's middle, and followed to the interface along any field there.", "check_against_measurements": {"summary": "The valence offsets were compared with published measurements on 103 pairs, whatever face was measured, and the conduction offsets on 40, many of them derived from measured gaps. They were 0.91 and 0.93 eV off (root mean square). Half of the valence offsets were within 0.38 eV, but 19 missed by over 1 eV, and the worst by 3.9 eV. Sorted afterwards, those with a face that is said to be made neutral by a partly filled plane, or with a warning of a field, did no better than predicting no change, and those with a gap of over 6 eV were about 1.2 eV off. The work and the dipole are unchecked. About a fifth of the library was added after this comparison: most of its magnets, ordered alloys and semimetals, every crystal of over 24 atoms, and those with Pr, Nd or a noble gas.", "properties": {"valence offset": {"bar": "missed, with a mean error in a change of 0.92 eV, against a bar of 0.35 and 1.76 for predicting no change", "least_change_taken_as_resolved": "0.95 eV"}, "conduction offset": {"bar": "missed, with a mean error in a change of 0.70 eV, against a bar of 0.35 and 1.42 for predicting no change", "least_change_taken_as_resolved": "0.95 eV"}}}, "warnings": ["HSE06 can miss a magnet's gap by over 1 eV. It makes those of iron(III)'s and chromium(III)'s oxides too wide, and those of manganese(II)'s compounds too narrow.", "Nothing tests how far the two crystals would react in time, or whether this interface could be grown. Other faces, endings or oxygen contents can give very different values."], "caution": "Some of these results are doubtful; see the notes after them.", "substrate": {"formula": "LaCrO3", "space_group": "Pnma", "lattice_lengths_A": [5.47, 7.74, 5.513], "face": "(110)", "cells_in_the_ending": 1, "outer_planes_before_relaxing": "LaO, O₂ at 0.3 Å, Cr₂ at 1.4 Å, LaO₃ at 2.4 Å (the cut goes through a plane of LaO₃, and leaves it partly filled, with LaO)", "on_the_relaxed_bare_face": "each element's outermost atom lies at a depth of 0.0 Å for O, 0.0 Å for La and 1.1 Å for Cr", "space_group_note": "The group is that without the spins. The cell was relaxed in a magnetic order of lower symmetry.", "hse06_gap_eV": 4.41, "r2scan_rvv10_gap_without_spin_orbit_coupling_eV": 2.45, "spin_orbit_coupling_included": false, "bare_ionisation_energy_eV": 5.72, "bare_electron_affinity_eV": 1.31}, "film": {"formula": "AlN", "space_group": "P6_3mc", "lattice_lengths_A": [3.102, 3.102, 4.972], "face": "(11-20)", "cells_in_the_ending": 1, "outer_planes_before_relaxing": "Al₂N₂, Al₂N₂ at 1.6 Å", "on_the_relaxed_bare_face": "each element's outermost atom lies at a depth of 0.0 Å for N and 0.2 Å for Al", "note": "The lattice lengths are the unstrained crystal's, and the bare levels the strained film's.", "hse06_gap_eV": 5.64, "r2scan_rvv10_gap_without_spin_orbit_coupling_eV": 4.88, "spin_orbit_coupling_included": false, "bare_ionisation_energy_eV": 6.78, "bare_electron_affinity_eV": 1.14}, "fit": "2 cells of AlN(11-20) on 1 of LaCrO₃(110), with [1-100] along [001], in 52.2 Å² and 186 atoms; the film is strained by +2.6% and −4.7% in the plane and +0.8% along its normal", "values": {"valence_offset_eV": 0.5, "conduction_offset_eV": 1.74, "work_of_separation_J_per_m2": 2.18, "shortest_distance_across_A": 1.79, "interface_dipole_eV": 1.56, "alignment": "staggered (type II), with the lower conduction edge in LaCrO₃ and the higher valence edge in AlN"}, "standard_errors": {"work_of_separation_J_per_m2": 0.1, "valence_offset_eV": 0.09, "conduction_offset_eV": 0.09, "interface_dipole_eV": 0.13}, "definitions": {"valence_offset_eV": "The film's valence edge less the substrate's.", "conduction_offset_eV": "The film's conduction edge less the substrate's.", "work_of_separation_J_per_m2": "The energy to part the interface into two relaxed slabs, with the film still strained.", "shortest_distance_across_A": "The shortest distance between an atom of the substrate and one of the film.", "interface_dipole_eV": "How far joining raises the film's levels against the substrate's, from where a common vacuum level puts them.", "standard_errors": "Rough allowances for tied endings, a field in a slab, charge in r²SCAN's bands or a semimetal's gap on the k-mesh. They aren't statistical, and leave out the method's own error."}, "search": ["the learned potential PET-MAD, with D3's dispersion, relaxed 48 placings of 3 pairs of endings, and has a work of separation of 2.28 J/m² for this one", "LaCrO₃ ends, before relaxing and in one cell of its face, in LaO, O₂ at 0.3 Å, Cr₂ at 1.4 Å, LaO₃ at 2.4 Å (the cut goes through a plane of LaO₃, and leaves it partly filled, with LaO)", "AlN ends, before relaxing and in one cell of its face, in Al₂N₂, Al₂N₂ at 1.6 Å", "the potential has no spin, and was given Ga in place of Cr"], "other_endings": ["in the same DFT with LaCrO₃ ending in LaO₂, O at 0.3 Å, Cr₂ at 1.2 Å, LaO₃ at 2.2 Å (the cut goes through a plane of La₂O₅, and leaves it partly filled, with LaO₂), which ranks 0.15 J/m² behind: valence offset +0.10 eV, conduction offset +1.33 eV, dipole +1.12 eV and work of separation 1.99 J/m², with a bare ionisation energy of 5.76 eV for LaCrO₃ and Al–O nearest across (its joined cell's furthest atom, of Cr, moved 1.30 Å; less sure, for states deep in a bare slab's gap and a rearranged joined cell)", "in the same DFT with LaCrO₃ ending in LaO₂, O at 0.4 Å, Cr₂ at 1.2 Å, LaO₃ at 2.2 Å (the cut goes through a plane of La₂O₅, and leaves it partly filled, with LaO₂), which ranks 0.25 J/m² behind: valence offset +0.32 eV, conduction offset +1.56 eV, dipole +1.30 eV and work of separation 1.98 J/m², with a bare ionisation energy of 5.80 eV for LaCrO₃ and Al–O nearest across (its joined cell's furthest atom, of O, moved 1.82 Å; less sure, for states deep in a bare slab's gap and a rearranged joined cell)", "another pair of endings ties with the first, in this ranking or in the potential's alone, so its values could have come first"], "bonding": "shortest distance across 1.79 Å (Al–O, the film's atom first); contacts within 1.17 times their covalent radii and 0.7 Å of both atoms' shortest: Al–O 5.7 per nm² at 1.79–1.82 Å, N–La 1.9 per nm² at 2.34 Å", "magnetism": ["bulk LaCrO₃ is antiferromagnetic, with 2.7 µB on Cr, which came lowest from 4 collinear starts in VASP's r²SCAN before it was relaxed, by 28 meV for each magnetic atom; longer and non-collinear orders weren't tried, and the real crystal's may differ", "in our DFT code's spheres, which differ from VASP's, its magnetic atoms nearest the interface have 2.2 to 2.3 µB on Cr, against 2.1 to 2.2 µB on Cr at the bare face; inside the slab they have 2.3 µB on Cr", "LaCrO₃'s cells are counted as magnetic ones, and its slab's moments needn't cancel", "LaCrO₃'s edges leave out spin–orbit coupling", "with spins started as in the bulk, the joined cell has −6.0 µB, and its parts −6.0"], "moments_of_the_structures_atoms_bohr_magnetons": [-0.02, -0.02, -0.05, -0.03, -2.09, -2.16, 0.0, -0.01, -0.05, -0.02, -0.01, -0.01, -0.01, 0.03, 2.26, 2.27, 0.01, -0.0, -0.01, 0.0, -0.0, -0.02, -0.0, 0.01, -2.3, -2.29, 0.0, -0.0, -0.0, 0.0, 0.0, 0.0, 0.0, -0.0, 2.32, 2.32, 0.0, 0.0, -0.0, 0.0, -0.0, 0.0, -0.0, -0.0, -2.32, -2.32, -0.0, 0.0, 0.0, -0.0, 0.0, -0.0, -0.0, 0.0, 2.32, 2.32, 0.01, 0.0, -0.0, 0.0, -0.0, -0.0, -0.0, -0.0, -2.3, -2.3, 0.01, 0.0, -0.01, -0.0, 0.0, -0.0, -0.0, 0.0, 2.25, 2.28, 0.02, -0.0, -0.02, 0.0, -0.01, -0.03, -0.0, 0.01, -2.21, -2.32, -0.03, -0.02, -0.01, -0.0, 0.0, 0.0, -0.0, 0.0, -0.0, -0.0, -0.0, -0.0, -0.0, -0.0, 0.0, 0.0, -0.0, 0.0, 0.0, 0.0, -0.0, -0.0, 0.0, 0.0, -0.0, 0.0, 0.0, 0.0, 0.0, 0.0, 0.0, 0.0, -0.0, -0.0, 0.0, 0.0, -0.0, 0.0, 0.0, 0.0, -0.0, -0.0, 0.0, 0.0, 0.0, 0.0, 0.0, 0.0, -0.0, -0.0, 0.01, 0.01, 0.0, 0.0, 0.0, 0.0, 0.0, -0.0, 0.0, -0.0, -0.0, -0.0, 0.0, -0.0, 0.0, 0.0, 0.0, -0.0, -0.0, -0.0, 0.0, -0.0, 0.0, -0.0, 0.0, -0.0, 0.0, 0.0, 0.0, -0.0, -0.0, -0.0, 0.0, 0.0, 0.0, 0.0, -0.0, -0.0, -0.0, -0.0, 0.0, -0.0, 0.0, 0.0, -0.0, -0.0, -0.0, -0.0, 0.02, 0.0], "structure": {"cell_A": [[5.513, 0.0, 0.0], [0.0, 9.478, 0.0], [0.0, 0.0, 53.76]], "symbols": "O La O O Cr Cr O La O O O O La O Cr Cr O La O O O O La O Cr Cr O La O O O O La O Cr Cr O La O O O O La O Cr Cr O La O O O O La O Cr Cr O La O O O O La O Cr Cr O La O O O O La O Cr Cr O La O O O O La O Cr Cr O O La O Al Al N N Al Al N N Al Al N N Al Al N N Al Al N N Al Al N N Al Al N N Al Al N N Al Al N N Al Al N N Al Al N N Al Al N N Al Al N N Al Al N N Al Al N N Al Al N N Al Al N N Al Al N N Al Al N N Al Al N N Al Al N N Al Al N N Al Al N N Al Al N N", "substrate_atoms": 90, "positions_from_the_learned_potential_A": [[1.99, 3.79, 7.71], [2.89, 1.68, 7.58], [5.16, 1.88, 7.45], [1.85, 9.0, 7.53], [2.73, 7.96, 8.7], [0.34, 3.21, 8.5], [1.36, 2.03, 9.6], [0.16, 0.02, 9.53], [4.01, 6.8, 9.33], [0.27, 4.64, 9.73], [3.31, 9.47, 9.72], [1.34, 7.36, 9.81], [2.77, 4.7, 9.75], [4.04, 2.63, 9.8], [5.49, 6.31, 10.66], [2.79, 1.58, 10.85], [1.35, 0.51, 11.67], [2.74, 7.9, 11.88], [4.22, 5.3, 11.81], [2.37, 3.17, 11.91], [5.13, 7.87, 11.87], [1.46, 5.79, 11.95], [5.47, 3.14, 11.91], [4.09, 1.01, 12.16], [2.76, 4.73, 13.01], [0.0, 9.47, 13.01], [1.51, 8.52, 13.85], [0.03, 6.38, 14.04], [4.0, 3.63, 14.07], [0.38, 1.6, 14.09], [3.14, 6.29, 14.16], [1.25, 4.25, 14.19], [2.78, 1.51, 14.22], [4.27, 8.84, 14.4], [0.0, 3.15, 15.24], [2.76, 7.89, 15.24], [1.25, 6.94, 16.09], [2.73, 4.8, 16.27], [4.27, 2.05, 16.3], [2.37, 0.02, 16.33], [5.13, 4.71, 16.4], [1.51, 2.68, 16.42], [5.49, 9.41, 16.45], [4.0, 7.26, 16.63], [2.76, 1.58, 17.48], [0.0, 6.31, 17.48], [1.51, 5.37, 18.32], [0.03, 3.22, 18.5], [4.0, 0.47, 18.54], [0.38, 7.92, 18.56], [3.14, 3.13, 18.63], [1.25, 1.1, 18.65], [2.78, 7.83, 18.68], [4.27, 5.68, 18.87], [0.0, 9.47, 19.71], [2.76, 4.74, 19.71], [1.25, 3.79, 20.55], [2.73, 1.64, 20.74], [4.27, 8.37, 20.77], [2.37, 6.34, 20.79], [5.13, 1.55, 20.86], [1.51, 9.0, 20.89], [5.49, 6.25, 20.92], [4.0, 4.11, 21.1], [2.75, 7.91, 21.93], [5.5, 3.17, 21.93], [1.45, 2.22, 22.76], [0.03, 0.03, 23.04], [4.0, 6.87, 23.18], [0.37, 4.8, 23.05], [3.14, 0.01, 22.97], [1.23, 7.4, 23.14], [2.77, 4.73, 23.11], [4.23, 2.59, 23.29], [0.04, 6.27, 24.4], [2.73, 1.59, 24.06], [1.35, 0.65, 24.99], [2.75, 8.07, 25.1], [4.39, 5.05, 25.37], [2.28, 3.22, 25.16], [5.31, 7.88, 25.53], [1.71, 5.91, 25.39], [5.42, 2.83, 25.36], [4.0, 0.96, 25.37], [2.79, 4.73, 26.23], [5.21, 8.72, 27.18], [2.86, 3.68, 27.68], [0.2, 1.06, 27.52], [2.54, 1.41, 27.22], [3.25, 8.52, 27.42], [2.46, 1.68, 46.14], [0.94, 4.05, 46.14], [2.62, 3.45, 46.31], [0.77, 5.82, 46.31], [5.36, 1.59, 44.8], [3.55, 3.96, 44.8], [5.37, 3.46, 44.76], [3.54, 5.83, 44.76], [2.61, 1.59, 43.18], [0.79, 3.96, 43.18], [2.62, 3.48, 43.2], [0.78, 5.85, 43.2], [5.37, 1.59, 41.63], [3.54, 3.96, 41.63], [5.36, 3.47, 41.63], [3.55, 5.84, 41.64], [2.62, 1.59, 40.08], [0.79, 3.96, 40.08], [2.61, 3.47, 40.08], [0.79, 5.84, 40.08], [5.37, 1.59, 38.51], [3.54, 3.96, 38.51], [5.37, 3.47, 38.51], [3.55, 5.84, 38.51], [2.62, 1.59, 36.95], [0.79, 3.96, 36.95], [2.61, 3.47, 36.95], [0.79, 5.84, 36.95], [5.37, 1.59, 35.39], [3.54, 3.96, 35.39], [5.37, 3.47, 35.39], [3.55, 5.84, 35.39], [2.61, 1.6, 33.84], [0.79, 3.96, 33.82], [2.61, 3.47, 33.83], [0.79, 5.85, 33.83], [5.37, 1.59, 32.25], [3.55, 3.96, 32.28], [5.38, 3.46, 32.27], [3.55, 5.84, 32.3], [2.62, 1.61, 30.73], [0.79, 3.94, 30.67], [2.62, 3.49, 30.71], [0.81, 5.83, 30.75], [5.26, 1.7, 29.18], [3.6, 4.11, 29.22], [5.35, 3.54, 29.15], [3.54, 5.95, 29.21], [2.46, 6.42, 46.14], [0.94, 8.79, 46.14], [2.62, 8.19, 46.31], [0.77, 1.08, 46.31], [5.36, 6.33, 44.8], [3.55, 8.7, 44.8], [5.37, 8.2, 44.76], [3.54, 1.1, 44.76], [2.61, 6.33, 43.18], [0.79, 8.7, 43.18], [2.62, 8.21, 43.2], [0.78, 1.11, 43.2], [5.37, 6.33, 41.63], [3.54, 8.7, 41.63], [5.36, 8.21, 41.63], [3.55, 1.1, 41.64], [2.62, 6.33, 40.08], [0.79, 8.7, 40.08], [2.61, 8.21, 40.08], [0.79, 1.1, 40.08], [5.37, 6.33, 38.51], [3.54, 8.7, 38.51], [5.37, 8.21, 38.51], [3.55, 1.1, 38.51], [2.62, 6.33, 36.95], [0.79, 8.7, 36.95], [2.61, 8.21, 36.95], [0.79, 1.1, 36.95], [5.37, 6.33, 35.39], [3.54, 8.7, 35.39], [5.37, 8.21, 35.39], [3.55, 1.1, 35.39], [2.61, 6.33, 33.84], [0.78, 8.7, 33.81], [2.61, 8.21, 33.83], [0.79, 1.1, 33.82], [5.37, 6.34, 32.29], [3.53, 8.72, 32.27], [5.36, 8.22, 32.21], [3.54, 1.11, 32.3], [2.61, 6.32, 30.74], [0.8, 8.72, 30.62], [2.59, 8.19, 30.73], [0.79, 1.11, 30.65], [5.28, 6.28, 29.34], [3.56, 8.57, 29.21], [5.46, 8.09, 29.01], [3.57, 0.99, 29.31]], "relaxed_positions_A": [[1.99, 3.79, 7.71], [2.89, 1.68, 7.58], [5.16, 1.88, 7.45], [1.85, 9.0, 7.53], [2.73, 7.96, 8.7], [0.34, 3.21, 8.5], [1.36, 2.03, 9.6], [0.16, 0.02, 9.53], [4.01, 6.8, 9.33], [0.27, 4.64, 9.73], [3.31, 9.47, 9.72], [1.34, 7.36, 9.81], [2.77, 4.7, 9.75], [4.04, 2.63, 9.8], [5.49, 6.31, 10.66], [2.79, 1.58, 10.85], [1.35, 0.51, 11.67], [2.74, 7.9, 11.88], [4.22, 5.3, 11.81], [2.37, 3.17, 11.91], [5.13, 7.87, 11.87], [1.46, 5.79, 11.95], [5.47, 3.14, 11.91], [4.09, 1.01, 12.16], [2.76, 4.73, 13.01], [0.0, 9.47, 13.01], [1.51, 8.52, 13.85], [0.03, 6.38, 14.04], [4.0, 3.63, 14.07], [0.38, 1.6, 14.09], [3.14, 6.29, 14.16], [1.25, 4.25, 14.19], [2.78, 1.51, 14.22], [4.27, 8.84, 14.4], [0.0, 3.15, 15.24], [2.76, 7.89, 15.24], [1.25, 6.94, 16.09], [2.73, 4.8, 16.27], [4.27, 2.05, 16.3], [2.37, 0.02, 16.33], [5.13, 4.71, 16.4], [1.51, 2.68, 16.42], [5.49, 9.41, 16.45], [4.0, 7.26, 16.63], [2.76, 1.58, 17.48], [0.0, 6.31, 17.48], [1.51, 5.37, 18.32], [0.03, 3.22, 18.5], [4.0, 0.47, 18.54], [0.38, 7.92, 18.56], [3.14, 3.13, 18.63], [1.25, 1.1, 18.65], [2.78, 7.83, 18.68], [4.27, 5.68, 18.87], [0.0, 9.47, 19.71], [2.76, 4.74, 19.71], [1.25, 3.79, 20.55], [2.73, 1.64, 20.74], [4.27, 8.37, 20.77], [2.37, 6.34, 20.79], [5.13, 1.55, 20.86], [1.51, 9.0, 20.89], [5.49, 6.25, 20.92], [4.0, 4.11, 21.1], [2.74, 7.89, 21.93], [5.46, 3.14, 21.96], [1.38, 2.13, 22.85], [-0.0, 0.01, 23.07], [3.98, 6.79, 22.98], [0.3, 4.71, 23.09], [3.09, -0.03, 23.08], [1.22, 7.33, 23.09], [2.7, 4.69, 23.08], [4.11, 2.59, 23.28], [-0.06, 6.31, 24.23], [2.71, 1.53, 24.14], [1.38, 0.41, 25.2], [2.7, 7.84, 25.17], [4.04, 5.26, 25.2], [2.21, 3.21, 25.27], [5.09, 7.93, 25.16], [1.37, 5.81, 25.45], [5.31, 3.17, 25.42], [4.17, 1.01, 25.33], [2.66, 4.75, 26.34], [5.27, 9.33, 26.47], [3.6, 3.58, 27.41], [0.25, 1.51, 27.34], [2.58, 1.48, 27.27], [3.52, 8.76, 27.25], [2.73, 1.87, 45.97], [1.22, 4.24, 45.97], [2.9, 3.64, 46.14], [1.05, 6.0, 46.14], [5.64, 1.78, 44.63], [3.83, 4.15, 44.63], [5.65, 3.65, 44.59], [3.82, 6.02, 44.59], [2.89, 1.78, 43.01], [1.07, 4.15, 43.01], [2.9, 3.66, 43.03], [1.06, 6.03, 43.03], [5.65, 1.78, 41.46], [3.82, 4.15, 41.46], [5.64, 3.66, 41.46], [3.83, 6.03, 41.47], [2.89, 1.78, 39.91], [1.06, 4.15, 39.91], [2.89, 3.66, 39.91], [1.07, 6.03, 39.91], [5.65, 1.78, 38.34], [3.82, 4.15, 38.34], [5.65, 3.66, 38.34], [3.82, 6.03, 38.34], [2.89, 1.78, 36.78], [1.06, 4.15, 36.78], [2.89, 3.66, 36.78], [1.07, 6.03, 36.78], [5.65, 1.78, 35.22], [3.82, 4.15, 35.22], [5.65, 3.66, 35.22], [3.82, 6.03, 35.22], [2.89, 1.79, 33.68], [1.07, 4.15, 33.66], [2.89, 3.67, 33.66], [1.07, 6.04, 33.65], [5.65, 1.76, 32.09], [3.85, 4.16, 32.1], [5.67, 3.65, 32.09], [3.83, 6.03, 32.09], [2.89, 1.8, 30.62], [1.12, 4.17, 30.54], [2.94, 3.68, 30.53], [1.08, 6.05, 30.54], [5.49, 1.92, 29.07], [3.98, 4.24, 29.03], [5.76, 3.75, 29.01], [3.8, 6.05, 28.91], [2.73, 6.61, 45.97], [1.22, 8.97, 45.97], [2.9, 8.37, 46.14], [1.05, 1.26, 46.14], [5.64, 6.52, 44.63], [3.83, 8.89, 44.63], [5.65, 8.39, 44.59], [3.82, 1.28, 44.59], [2.89, 6.52, 43.01], [1.07, 8.89, 43.01], [2.9, 8.4, 43.03], [1.06, 1.29, 43.03], [5.65, 6.52, 41.46], [3.82, 8.89, 41.46], [5.64, 8.4, 41.46], [3.83, 1.29, 41.47], [2.89, 6.52, 39.91], [1.06, 8.89, 39.91], [2.89, 8.4, 39.91], [1.07, 1.29, 39.91], [5.65, 6.52, 38.34], [3.82, 8.89, 38.34], [5.65, 8.4, 38.34], [3.82, 1.29, 38.34], [2.89, 6.52, 36.78], [1.06, 8.89, 36.78], [2.89, 8.4, 36.78], [1.07, 1.29, 36.78], [5.65, 6.52, 35.22], [3.82, 8.89, 35.22], [5.65, 8.4, 35.22], [3.82, 1.29, 35.22], [2.9, 6.52, 33.65], [1.06, 8.89, 33.64], [2.89, 8.39, 33.65], [1.07, 1.29, 33.65], [5.65, 6.54, 32.1], [3.82, 8.89, 32.08], [5.66, 8.42, 32.03], [3.82, 1.29, 32.15], [2.9, 6.51, 30.49], [1.11, 8.88, 30.42], [2.92, 8.36, 30.51], [1.07, 1.29, 30.48], [5.55, 6.53, 29.08], [3.96, 8.82, 29.02], [5.78, 8.33, 28.79], [3.84, 1.19, 29.21]], "largest_force_eV_per_A": 0.047}, "notes_on_the_results": {"warnings": ["Alone, the slab of LaCrO₃ has states deep in its gap, as a face that isn't fully reconstructed does. Its bare levels, the dipole and the work may therefore be far from a real surface's, and so may the line-up where the crystals hardly bond."]}, "run_times": ["structure search with the learned potential PET-MAD and D3 (186 atoms): 766 s on 16 vCPUs (AMD EPYC).", "r²SCAN+rVV10 potentials and edges of a bulk crystal in our DFT code, 2 runs (4 to 20 atoms): 4 to 41 s each on 16 vCPUs (AMD EPYC, Intel Xeon).", "HSE06 band edges of a bulk crystal in our DFT code, 2 runs (4 to 20 atoms): 8 to 23 s each on 16 vCPUs (AMD EPYC, Intel Xeon).", "r²SCAN+rVV10 relaxation of a slab in our DFT code, 10 runs (90 to 186 atoms): 43 to 4,176 s each on 16 vCPUs (AMD EPYC, Intel Xeon).", "r²SCAN+rVV10 single point of a slab in our DFT code, 7 runs (90 to 186 atoms): 24 to 405 s each on 16 vCPUs (AMD EPYC, Intel Xeon)."]}